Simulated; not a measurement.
{"property": "local vibrational modes of a defect", "host": "monoclinic HfO₂", "formula": "HfO2", "defect": "C on a site of O paired with Lu on a site of Hf", "symbol": "C_O–Lu_Hf", "charge": "+2", "space_group_of_the_host": "P2_1/c", "series": ["Local modes of C on a site of O paired with another defect, in monoclinic HfO₂", "Local modes of C_O–Lu_Hf in monoclinic HfO₂, by charge", "Local modes of C_O–Lu_Hf(+2) across hosts"], "method": "Every value is calculated by DFT, and not measured, in the plane-wave PAW program VASP 6.6.1, and is in the meta-GGA r²SCAN unless it's under another method's name. The cell has 96 sites, on the lattice of r²SCAN in our DFT code, with one mean-value k-point, a cutoff of 500 eV and the PAW files C_GW_new, Hf_sv_GW, Lu and O_GW_new. Its charge has a uniform background, and its forces no correction for that. Each run began with a rough one in PBEsol, from neutral atoms, whose mismatch in charge can set off a BRMIX warning there. The form and spin that it starts from were the lowest at this charge in HSE06, in a search of many sites, shapes and spins in our DFT code, on an earlier build, in which this charge is stable for some Fermi levels. That leaves out states whose carrier spreads into the host's bands. Such a search misses a lower form in about 4% of cases. r²SCAN relaxed that start, and moved the light atom (C#1) by ±0.02 Å along three axes. The other force constants began as the perfect supercell's in r²SCAN, with guessed springs for new bonds. Those that a local mode needs were then calculated, by further moves along it, until at least 95% of it lay along calculated moves. That analysis is by our own code. To compare methods, the screened hybrid HSE06 and the GGAs PBEsol and RPBE were each set to relax the defect in that cell, and to move it there along the highest of those modes, up to three (only the highest of a degenerate set), allowing for a small change in their shape. All keep that one lattice. Each method's own would change its values. There is no dispersion term, spin–orbit coupling, temperature or zero-point expansion of the lattice.", "lab_check": "For modes of heavier atoms, r²SCAN passed a check against 45 measured lines in semiconductors, with none in an oxide. It found no mode for one. Its harmonic values of the rest were 2.0% off on average and 9% at worst, and its changes between defects in one host were 8% off, with the right sign in 269 of the 270 that were over 3%. HSE06 was about 2% off, and PBEsol and RPBE 3 to 4% too low. Over both H and heavier atoms, 45 isotope shifts were 4.6% off. Most of the measured lines were read in abstracts, reviews and tables, and no mode in a gap of the host's bands was among them.", "known_error": "In 95 defects in oxides, nitrides and other crystals with wide gaps, a cell of about twice this size changed local modes by 0.5% on average and 2.6% at most, but for one that relaxed otherwise. A 2×2×2 k-mesh changed those of about 120 defects by 0.2% on average and 3% at most. Harder PAW files at 950 eV changed 115 defects' modes by 0.5% on average and 7% at most. Moving every atom changed three defects' by at most 0.2%. A mode near a band's edge can count as local in one cell and not in another, and one can be missed if it's weakly localised, above all in a gap, or if it lies mostly on a displaced neighbour. Under 1,000 cm⁻¹ HSE06's values, which come from its forces, are now and then rough. ", "definitions": "A local mode here lies outside the perfect crystal's phonon bands (over 1% above their top, or in a gap and 2.5% clear of them), and has at least 30% of its kinetic energy on the light atoms and their neighbours. The defect's other atoms may have modes of their own, which are given apart, and only where they were calculated and lie over 2% above the bands. The point group is that of the atoms within about 3 Å of the defect, to 0.05 Å. Modes that it makes degenerate are given as one, at their mean, since the cell's shape and its k-points can split them, and can lower the point group too. Wavenumbers are harmonic unless they're called anharmonic, and are for each element's commonest isotope. Whether a mode shows in infrared absorption or Raman scattering isn't calculated. A light atom's force constants and own wavenumbers are with every other atom held, along its three principal axes, and aren't lines of a spectrum. Its quartiles are those of the wavenumbers among which its kinetic energy along that axis is shared once all atoms move. Inside the host's bands these are rough, since they rest mostly on the perfect crystal's force constants, and are no sharp lines. A small v is a vacancy.", "structure_in_r²SCAN": {"shape": "One Lu lies on a 7-fold site of Hf, with 6 O at 2.12 to 2.28 Å and 1 C at 2.64 Å. One C lies between the sites, with 2 O at 1.37 to 1.43 Å, 2 Hf at 2.30 to 2.50 Å and 1 Lu at 2.64 Å. A 3-fold site of O is empty, 2.19 Å from the Lu and 1.07 Å from the C. Those two atoms are 2.64 Å apart. Of the host's other atoms, these have drawn apart: Hf–O from 2.14 to 3.13 Å.", "point_group": "C1", "atoms_Å": {"C#1": "0.000 0.000 0.000", "O#2": "-0.011 -0.197 -1.359", "O#3": "0.196 -1.192 0.769", "Hf#4": "-1.940 -0.641 1.049", "Hf#5": "1.359 2.018 0.575", "Lu#6": "-1.298 1.665 -1.593"}, "largest_force_left_eV/Å": 0.01}, "electrons_in_r²SCAN": {"net_spin_μB": 1, "moments_in_the_atoms'_spheres_μB": {"C#1": 0.35, "O#2": 0.1, "O#3": 0.06, "Hf#4": 0.13, "Hf#5": 0.08}, "least_gap_within_one_spin_at_the_k_point_eV": 2.97, "energies_of_other_net_spins_above_it_unrelaxed_eV": {"3 μB": 4.6}}, "top_of_the_host's_phonon_bands_in_r²SCAN": "820 cm⁻¹, from the force constants of a perfect cell of 144 sites. Those lack the long-range field of the longest longitudinal optical waves, which may lie higher, or in a gap. Without that field a gap among the optical bands can also close, and a mode in it then isn't listed.", "local_modes": [{"r²SCAN_wavenumber_cm⁻¹": 1074, "degeneracy": 1, "lies": "31% above the host's phonon bands", "motion": "It mainly stretches O#2–C#1.", "shares_of_its_kinetic_energy": {"C#1": 0.61, "O#2": 0.34, "O#3": 0.04}, "moves_for_a_longest_of_1": {"C#1": "-0.19 0.49 0.85", "O#2": "0.08 -0.22 -0.60", "O#3": "0.06 -0.21 0.00"}, "changes_of_bonds_with_those_moves": {"C#1–O#2": 1.53, "C#1–O#3": 0.16, "C#1–Hf#4": -0.42, "C#1–Hf#5": -0.49, "C#1–Lu#6": 0.11}, "isotopes_in_r²SCAN": [{"change": "¹³C in place of ¹²C at C#1", "wavenumber_cm⁻¹": 1048, "shift_cm⁻¹": -25.5}, {"change": "¹⁸O in place of ¹⁶O at O#2", "wavenumber_cm⁻¹": 1054, "shift_cm⁻¹": -20.1}], "by_method_cm⁻¹": {"r²SCAN": 1074, "HSE06": 1126, "PBEsol": 1074, "RPBE": 1055}, "methods'_range_as_%_of_their_mean": 6.6}, {"r²SCAN_wavenumber_cm⁻¹": 885, "degeneracy": 1, "lies": "8% above the host's phonon bands", "motion": "It mainly stretches O#3–C#1.", "shares_of_its_kinetic_energy": {"C#1": 0.61, "O#3": 0.28, "O#2": 0.03}, "moves_for_a_longest_of_1": {"C#1": "-0.16 0.81 -0.56", "O#2": "0.06 -0.09 0.16", "O#3": "0.21 -0.53 0.15"}, "changes_of_bonds_with_those_moves": {"C#1–O#2": -0.59, "C#1–O#3": 1.55, "C#1–Hf#4": 0.36, "C#1–Hf#5": -0.44, "C#1–Lu#6": -0.93}, "isotopes_in_r²SCAN": [{"change": "¹³C in place of ¹²C at C#1", "wavenumber_cm⁻¹": 864, "shift_cm⁻¹": -20.7}, {"change": "¹⁸O in place of ¹⁶O at O#3", "wavenumber_cm⁻¹": 871, "shift_cm⁻¹": -13.8}], "by_method_cm⁻¹": {"r²SCAN": 885, "HSE06": 958, "PBEsol": 902, "RPBE": 885}, "methods'_range_as_%_of_their_mean": 8.0}], "light_atoms_in_r²SCAN": [{"atom": "C#1", "neighbours_Å": {"O#2": 1.373, "O#3": 1.432, "Hf#4": 2.297, "Hf#5": 2.5, "Lu#6": 2.645}, "principal_axes": [{"axis": "-0.24 0.43 0.87", "force_constant_eV/Å²": 34.1, "own_wavenumber_cm⁻¹": 880, "quartiles_cm⁻¹": [450, 1070, 1070]}, {"axis": "-0.21 0.85 -0.48", "force_constant_eV/Å²": 24.1, "own_wavenumber_cm⁻¹": 739, "quartiles_cm⁻¹": [360, 880, 880]}, {"axis": "0.95 0.30 0.11", "force_constant_eV/Å²": 9.84, "own_wavenumber_cm⁻¹": 472, "quartiles_cm⁻¹": [390, 490, 510]}]}], "bonds_by_method_Å": {"C#1–O#2": {"r²SCAN": 1.373, "HSE06": 1.363, "PBEsol": 1.37, "RPBE": 1.38}}, "host_crystal": {"primitive_cell_Å": ["5.1136 0.0000 -0.0068", "0.0000 5.1816 0.0000", "-0.8647 0.0000 5.2237"], "supercell_matrices": {"96 sites": [[0, 0, -2], [2, 0, 1], [-1, -2, 0]]}}, "run_times": ["r²SCAN relaxation, force constants and local modes, in VASP, in the small cell (96 atoms): 3,251 s on 32 vCPUs (AMD EPYC).", "HSE06 relaxation and displacements, in VASP, in the small cell (96 atoms): 14,183 s on 32 vCPUs (AMD EPYC).", "PBEsol relaxation and displacements, in VASP, in the small cell (96 atoms): 1,365 s on 32 vCPUs (AMD EPYC).", "RPBE relaxation and displacements, in VASP, in the small cell (96 atoms): 2,838 s on 32 vCPUs (AMD EPYC).", "r²SCAN single point at another spin, in VASP, in the small cell (96 atoms): 706 s on 32 vCPUs (AMD EPYC)."]}